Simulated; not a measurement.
{"property": "segregation of a dopant, solute or vacancy to a planar fault", "host": "Mo", "host_structure": "bcc", "fault": "top of the slip by 1/2[1 1 -1] on (1 1 2)", "guest": "Bi on a site of Mo", "series": ["Guests on sites of Mo at the top of the slip by 1/2[1 1 -1] on (1 1 2) in bcc Mo"], "definition": "A segregation energy is that of the cell with the guest at a site, less that with it at the reference, 11.0 Å from the fault's middle. A negative one means that the fault binds the guest. The crystal has slipped by 0.43 of the vector, where its energy is highest, so a negative one lowers the barrier to slip.", "method": "r²SCAN, with plane waves and PAW, in a fixed periodic cell of 102 sites, in which the faults lie 22 Å apart and the guest 8.9 Å from its images. The learned potential PET-MAD, which knows no charge, relaxed 15 starts, with the guest or its neighbours pushed off each site. r²SCAN relaxed every atom, from each ideal site, keeping each start's symmetry, with each atomic plane's centre held sideways. The plane waves faded out smoothly about a cutoff of 450 eV, with Gaussian smearing of 0.2 eV, and energies are taken to zero width. It was relaxed on 4×4×1 k-points, and its energy is on 7×7×2. The DFT code's search for lower electronic states ran on each final structure, on the coarser mesh, and included magnetic ones. PBEsol and RPBE repeated the main sites as single points on r²SCAN's structures, at 300 and 300 eV. The structures were scaled by 0.993 for PBEsol and 1.008 for RPBE, which brings the pure host to that functional's own volume. There is no spin–orbit coupling, and no vibration or temperature. Neighbours are listed out to 3.33 Å, or to 1.22 times the nearest one's distance if that is more.", "known_errors": "These segregation energies haven't been checked against measurements. Wider or longer cells, or denser k-meshes, moved the energies of ten substitutional solutes in nonmagnetic elemental metals by 0.005 eV (5%) on average, and at most by 0.02. Larger cells weren't tried in compounds. A search with three times the starts and no symmetry changed one of 13 cases drawn at random, none of them an interstitial, by over 0.01 eV. That was Ni in TiN, by 0.06, which can leave its site in several directions. A metal's expansion is an estimate, corrected by the finer mesh's stress and a guessed stiffness, and can differ by 0.05 Å from its relaxed structure's.", "segregation_energy_on_the_site_nearest_the_fault's_middle_eV": {"r2SCAN": -1.3, "PBEsol": -1.241, "RPBE": -1.226}, "agreement": "The methods agree on the sign. They span 0.074, or 6% of their mean size.", "sites": [{"height_ang": -0.75, "segregation_energy_eV": {"r2SCAN": -1.3, "PBEsol": -1.241, "RPBE": -1.226}, "r2SCAN": {"without_the_guest": {"neighbours_ang": "2 Mo at 2.701, 3 Mo at 2.724, 2 Mo at 2.729, 1 Mo at 2.857, 3 Mo at 3.147", "bader_charge_e": -0.03}, "neighbours_ang": "2 Mo at 2.790, 1 Mo at 2.815, 1 Mo at 2.820, 1 Mo at 2.832, 1 Mo at 2.841, 1 Mo at 2.954, 1 Mo at 2.974, 1 Mo at 3.174, 1 Mo at 3.179, 1 Mo at 3.223", "move_off_the_site_ang": 0.07, "bader_charge_e": -0.37, "segregation_on_the_coarser_mesh_eV": -1.332}}, {"height_ang": -2.03, "segregation_energy_eV": {"r2SCAN": -0.66, "PBEsol": -0.6, "RPBE": -0.603}, "r2SCAN": {"without_the_guest": {"neighbours_ang": "1 Mo at 2.715, 4 Mo at 2.727, 2 Mo at 2.730, 1 Mo at 2.857, 1 Mo at 3.139, 4 Mo at 3.150", "bader_charge_e": 0.02}, "neighbours_ang": "4 Mo at 2.829, 2 Mo at 2.850, 1 Mo at 2.869, 1 Mo at 2.902, 2 Mo at 3.141, 2 Mo at 3.224, 1 Mo at 3.230, 1 Mo at 3.433", "move_off_the_site_ang": 0.12, "bader_charge_e": -0.4, "segregation_on_the_coarser_mesh_eV": -0.712}}, {"height_ang": -3.32, "segregation_energy_eV": {"r2SCAN": -0.017}, "r2SCAN": {"without_the_guest": {"neighbours_ang": "1 Mo at 2.715, 3 Mo at 2.722, 4 Mo at 2.730, 1 Mo at 3.139, 3 Mo at 3.145, 2 Mo at 3.152", "bader_charge_e": 0.01}, "neighbours_ang": "1 Mo at 2.812, 3 Mo at 2.819, 3 Mo at 2.826, 1 Mo at 2.839, 4 Mo at 3.164, 1 Mo at 3.168, 1 Mo at 3.178", "move_off_the_site_ang": 0.02, "bader_charge_e": -0.38, "segregation_on_the_coarser_mesh_eV": -0.067}}, {"height_ang": -9.74, "segregation_energy_eV": {"r2SCAN": -0.019}, "r2SCAN": {"without_the_guest": {"neighbours_ang": "7 Mo at 2.728, 1 Mo at 2.732, 5 Mo at 3.150, 1 Mo at 3.154", "bader_charge_e": 0.0}, "neighbours_ang": "6 Mo at 2.821, 2 Mo at 2.825, 4 Mo at 3.168, 1 Mo at 3.172, 1 Mo at 3.177", "move_off_the_site_ang": 0.0, "bader_charge_e": -0.39, "segregation_on_the_coarser_mesh_eV": -0.08}}, {"height_ang": -11.03, "role": "the reference", "stands_at_eV": 0.0, "r2SCAN": {"without_the_guest": {"neighbours_ang": "8 Mo at 2.729, 6 Mo at 3.150", "bader_charge_e": 0.0}, "neighbours_ang": "6 Mo at 2.821, 2 Mo at 2.824, 4 Mo at 3.167, 2 Mo at 3.173", "move_off_the_site_ang": 0.0, "bader_charge_e": -0.39}}], "relaxation_volume_at_the_reference_from_the_cell's_pressure_r2SCAN_ang3": 6.9, "clean_fault_r2SCAN": {"energy_mJ_per_m2": 1591, "expansion_along_the_normal_ang": 0.18, "volume_for_each_site_ang3": 15.77}, "perfect_crystal_r2SCAN": {"space_group": "Im-3m (229)", "unstrained_cell_to_which_the_indices_refer": {"a_ang": 3.151, "b_ang": 3.151, "c_ang": 3.151, "alpha": 90.0, "beta": 90.0, "gamma": 90.0}, "bulk_modulus_at_fixed_shape_and_sites_GPa": 272}, "structures_r2SCAN": {"about": "The atoms are those nearest the guest, in Å from it, with z along the fault's normal.", "cell_ang": [[0.0, -8.912, 0.0], [8.186, 4.456, 0.0], [0.646, -2.228, 22.051]], "at_a_height_of_-0.75_ang": ["Bi 0.000 0.000 0.000", "Mo -0.327 -2.341 1.482", "Mo -0.318 2.346 1.478", "Mo -0.948 -2.265 -1.378", "Mo -0.946 2.273 -1.376", "Mo 0.919 0.004 -2.679", "Mo 0.634 0.006 2.770", "Mo 2.953 0.009 -0.073", "Mo -2.973 -0.001 -0.068", "Mo 1.824 -2.216 -1.357", "Mo 1.823 2.225 -1.353", "Mo -1.852 0.006 -2.638", "Mo -2.114 0.004 2.762", "Mo 2.485 -2.263 1.459", "Mo 2.487 2.276 1.461", "Mo -3.006 2.261 1.452", "Mo -3.014 -2.251 1.456", "Mo 3.343 0.004 2.708", "Mo -0.033 -4.446 -0.119", "Mo -3.662 -2.202 -1.356", "Mo -3.660 2.212 -1.355", "Mo 3.658 0.004 -2.641", "Mo -0.020 -2.228 -3.928", "Mo -0.020 2.238 -3.927", "Mo -1.194 -2.230 4.024", "Mo -1.193 2.241 4.023", "Mo 1.542 -2.229 4.025", "Mo 1.544 2.238 4.027"], "at_the_reference": ["Bi 0.000 0.000 0.000", "Mo 2.819 0.000 0.004", "Mo -2.819 0.000 -0.004", "Mo 0.932 2.305 1.332", "Mo -0.932 -2.305 -1.332", "Mo 0.932 -2.307 1.334", "Mo -0.932 2.307 -1.334", "Mo 0.931 0.001 -2.666", "Mo -0.931 -0.001 2.666", "Mo 1.838 -2.231 -1.296", "Mo -1.838 2.231 1.296", "Mo 1.839 2.230 -1.295", "Mo -1.839 -2.230 1.295", "Mo 1.829 0.000 2.593", "Mo -1.829 0.000 -2.593", "Mo 0.000 -4.456 0.000", "Mo 3.635 -2.231 1.301", "Mo -3.635 2.231 -1.301", "Mo 3.635 2.232 1.303", "Mo -3.635 -2.232 -1.303", "Mo -3.654 0.001 2.593", "Mo 3.654 -0.001 -2.593", "Mo 0.000 -2.241 -3.885", "Mo 0.000 2.241 3.885", "Mo 0.001 2.240 -3.887", "Mo -0.001 -2.240 3.887"]}, "run_times": ["r²SCAN relaxation of the perfect crystal, in the DFT code (1 atoms): 13 s on 8 vCPUs (AMD EPYC).", "r²SCAN single points of the perfect crystal, in the DFT code, in which at least one calculation stopped for want of memory (17 atoms): 650 s on 8 vCPUs (AMD EPYC).", "r²SCAN relaxations and single points along a slip, in the DFT code, 2 runs (17 atoms): 301 to 2,166 s each on 16 vCPUs (AMD EPYC).", "a search of a guest's sites and forms on the learned potential PET-MAD (102 atoms): 41 s on 16 vCPUs (Intel Xeon).", "r²SCAN runs of the wide cell without a guest, in the DFT code, 2 runs (102 atoms): 121 to 820 s each on 16 vCPUs (AMD EPYC).", "r²SCAN relaxation and single point of a guest at one site, in the DFT code, 5 runs (102 atoms): 2,144 to 3,992 s each on 16 vCPUs (Intel Xeon, Intel Xeon 6975P-C).", "PBEsol search for the perfect crystal's volume, in the DFT code (1 atoms): 5 s on 8 vCPUs (AMD EPYC).", "PBEsol single points on r²SCAN's structures, in the DFT code, 3 runs (102 atoms): 394 to 806 s each on 16 vCPUs (AMD EPYC, AMD EPYC 9755, Intel Xeon).", "RPBE search for the perfect crystal's volume, in the DFT code (1 atoms): 6 s on 8 vCPUs (AMD EPYC).", "RPBE single points on r²SCAN's structures, in the DFT code, 3 runs (102 atoms): 391 to 778 s each on 16 vCPUs (AMD EPYC, AMD EPYC 9755, Intel Xeon)."]}